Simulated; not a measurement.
{"formula": "NaBi(CO3)2", "space_group": "Pmc2_1", "property": "orbital make-up of the electronic states", "method": {"name": "r²SCAN, with Löwdin's projections of the states", "program": "our DFT code", "known_error": "In our tests on 61 crystals, our DFT code and VASP agreed within 0.05 eV on a centre and 1 point on a share nine times in ten, but another choice of orbitals often changes a share by 10 to 60% of itself, and typically moves a centre by 0.1 eV, or by 0.3 for an early metal's d and 0.7 for a metal's p."}, "notes": ["Our DFT code projects the states on free atoms' orbitals, made orthogonal by Löwdin's method, and our own script averages over energy, so counts and shares are approximate.", "A shell's centre is the mean energy of the middle 80% of its filled states, over all its element's atoms, and its marks are the means around their 10% and 90% points. Its count includes its share of the bonds, so a formally empty shell has one too.", "What a shell has below the lowest energy that is counted, as in the 2s bands of N, O and F, is left out, so its count can be short.", "Energies are from the valence-band top, and states are counted down to −12 eV, or −17 for Bi 6s. A shell may have gaps between its marks, so its centre is a mean and needn't be a level. Weight in a distant band can pull a mark far out, and the centre too.", "The shares of the highest filled and the lowest empty state are means over any states that are degenerate with them. Those within 0.3 eV can differ, since a flatter band nearby can outweigh that state.", "The rest of the states lies in shells that aren't named, such as most elements' outer s, or in no orbital, as between the atoms. Most metals' empty p shells aren't projected on, so their neighbours' counts and shares take in part of that weight.", "These states are calculated without spin–orbit coupling, which would split Bi 6p.", "The remaining notes are on the crystal's structure and ground state.", "With spin–orbit coupling a gap in r²SCAN is usually too narrow, so it needn't be nearer the real one than the gap without."], "structure": {"cell": {"a": 5.161, "b": 6.532, "c": 7.002}, "sites": [["Na", "2a", 0, 0.0479, 0], ["Bi", "2b", 0.5, 0.3537, 0.3304], ["C", "2a", 0, 0.4827, 0.9716], ["C", "2b", 0.5, 0.0743, 0.7145], ["O", "2a", 0, 0.3365, 0.4006], ["O", "2b", 0.5, 0.2537, 0.6349], ["O", "4c", 0.2183, 0.3921, 0.0016], ["O", "4c", 0.288, 0.0165, 0.2545]], "relaxed_in": "r²SCAN", "starting_structure": "a guess, made by putting other elements into another crystal's structure, and relaxing or resizing it with learned potentials"}, "values": {"filled_shells": {"Bi 6s": {"electrons_per_atom": 1.9, "centre_eV": -8.31, "lower_mark_eV": -10.5, "upper_mark_eV": -1.5}, "Bi 6p": {"electrons_per_atom": 1.2, "centre_eV": -4.14, "lower_mark_eV": -7.9, "upper_mark_eV": -1.7}, "C 2p": {"electrons_per_atom": 1.4, "centre_eV": -5.81, "lower_mark_eV": -6.7, "upper_mark_eV": -5.0}, "O 2p": {"electrons_per_atom": 4.8, "centre_eV": -3.07, "lower_mark_eV": -7.0, "upper_mark_eV": -0.5}}, "shares_within_0.3_eV_of_the_valence_band_top_percent": {"O 2p": 98, "the rest": 1}, "shares_within_0.3_eV_of_the_conduction_band_bottom_percent": {"Bi 6p": 61, "C 2p": 14, "O 2p": 10, "the rest": 15}, "shares_of_the_highest_filled_state_percent": {"O 2p": 99, "the rest": 1}, "shares_of_the_lowest_empty_state_percent": {"Bi 6p": 62, "C 2p": 13, "O 2p": 7, "the rest": 17}}, "ground_state": {"method": "r²SCAN", "program": "our DFT code", "energy_above_hull_meV_per_atom": 5, "magnetic_order": "none"}, "notes_on_the_results": {"notes": ["The remaining notes are on the crystal's structure and ground state.", "The crystal lies 5 meV per atom above another structure of this formula, one from our own calculations in space group P2_1.", "Without spin–orbit coupling, a wide gap in r²SCAN of an oxide of Bi is typically within about 10% of the measured edge of absorption."]}, "run_times": {"this_property": ["Our DFT code, r²SCAN single point with density of states (20 atoms, 80 k-points, 792-point k-mesh for the density of states): 48 s on 16 vCPUs (Intel Xeon)."]}}